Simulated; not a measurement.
{"reaction": "SiHCl2N(CH3)2 + HCl → SiCl3N(CH3)2 + H2", "what": "Protolysis in the gas: the Cl of HCl takes the place of H on Si, and that leaves with its H.", "about": "One reaction of two uncharged molecules in the gas. The first is a precursor for atomic layer or chemical vapour deposition, a fragment of one or the product of its earlier exchanges, and the other a co-reactant, etchant, by-product or radical that it may meet. Such reactions run where doses overlap, and are only analogues of those on a surface. The reaction was listed by rule, so the same pair may react faster in another way, and its molecules may never have been made. Each is taken as a monomer, though some, such as BH3 and many of Al's, dimerise. Formulas show which atoms are joined, and no multiple bonds.", "method": {"program": "PySCF 2.15.1, in Gaussian basis sets with density fitting. Elements beyond Kr have scalar-relativistic core potentials, and lighter ones no relativity.", "search": "The learned potential OrbMol-v2 searched each molecule's shapes, conformers and spins. It sought the path from random guesses with the bonds half made, and by drawing the free molecules together, and followed each saddle down on both sides. Isomers of one complex are taken to interconvert freely.", "structures": "The lowest few forms of each molecule and the lowest path's saddles were relaxed in ωB97X-D3(BJ), in def2-TZVP with def2-SVP on C and H. So were that path's intermediates, and the reactants' complex and the deepest one where the potential binds them by over 34 kJ/mol, in one whole spin. That functional also gave the harmonic vibrations (by finite differences), the dipoles, the Mayer bond orders and the Hirshfeld charges, whose free atoms are spherical, spin-restricted Hartree–Fock ones.", "energies": "Single points on those structures in def2-TZVPD, with no counterpoise correction. ωB97M-V is the main method, and each molecule has the spin that is lowest in it. Open shells are unrestricted, and so is a singlet saddle, pair's complex or molecule with a partly filled d shell, where ωB97X-D3(BJ) finds that lower. Those states were tested for stability only in that functional, from which the others start. The d⁰ molecules of Cr, Ru and Os were tested too, unless a doubt says otherwise, but are taken as open shells only where all four functionals prefer that by 8 kJ/mol or more, since exact exchange favours it. Other singlet molecules are restricted and untested. r²SCAN has no exact exchange, and usually puts barriers too low. Spin–orbit coupling is left out, but for the levels of free O, OH and halogen atoms, which are from separate first-order PBE0 runs in our DFT code.", "CCSD(T)": "On restricted Hartree–Fock orbitals with a frozen core, in def2-TZVPP, plus MP2's change on going to def2-QZVPP. It isn't extrapolated to a complete basis. Transition metals' outer s and p shells, and the d shells of Ga to Br and In to I, are correlated in these valence bases with no counterpoise correction, which overbinds their saddles and complexes (by up to 26 kJ/mol, or 39%, in a few tests in MP2).", "thermal_terms": "Ideal gases at 1 bar, of rigid rotors with unscaled harmonic vibrations, each in one conformer. The entropy of modes under about 100 cm⁻¹ is damped by Grimme's formula. All the methods share these terms.", "rates": "Transition-state theory from the free reactants over each saddle, with Eckart's tunnelling. That is in series with their meeting, as hard spheres 5 Å across, and with the products' parting, by detailed balance with such a meeting (or for a single product, with its falling apart at kT/h). They're forward rates, in the limit of high pressure, with any complex in a steady state. An error of 10 kJ/mol changes one eightfold at 300 °C. The shared entropies' error can be tenfold too, and isn't in the spread."}, "known_errors": ["Against measurements on small molecules, ωB97M-V missed three of our five marks. Its reaction enthalpies are off by 7 kJ/mol on average (8%) in 27 cases with no transition metal, which passed, and by 20 (24%) in 14 with one, which missed. Its 16 rates of abstraction are off threefold on average, which passed. Its 12 other rates are off twentyfold, and their changes between like cases by 106%, which missed. The worst are its only two of transition metals: Ti(NMe2)4 with NH3 is ten million times too slow, for no known reason, and Fe(CO)4 with H2, which changes spin, 20,000 times too fast. Its 20 activation energies are off by 7 kJ/mol (42%), which missed. In that order CCSD(T), which lacks that Ti case, is off by 6%, 16%, elevenfold, eightfold and 21%. Four more cases have no calculated rate. Nearly all the rates are of silanes and germanes, and none is of Mo, W, Ru, Rh or Ir, nor of an exchange between centres, a silylation, an addition to an oxo or a transfer of O.", "In 47 random cases with a rate, most of them small, a separate search from other random starts gave one over ten times higher in 1 (2%), by 300,000 times, and over ten times lower in 2.", "DFT refines only the potential's lowest saddle for a stage, unless that fails. "], "molecules": {"SiHCl2N(CH3)2": {"spin": "singlet", "reacting_bonds": ["Si–H 1.47 Å, order 0.95"], "charges_e": ["Si +0.37"], "dipole_D": 2.58, "symmetry_number": 1}, "HCl": {"spin": "singlet", "reacting_bonds": ["H–Cl 1.28 Å, order 0.99"], "dipole_D": 1.26, "symmetry_number": 1}, "SiCl3N(CH3)2": {"spin": "singlet", "reacting_bonds": ["Si–Cl 2.04 Å, order 1.20"], "charges_e": ["Si +0.38"], "dipole_D": 2.63, "symmetry_number": 1}, "H2": {"spin": "singlet", "reacting_bonds": ["H–H 0.76 Å, order 1.00"], "dipole_D": 0.0, "symmetry_number": 2}}, "reaction_enthalpy_at_298_K_kJ_mol": {"ωB97M-V": -81.9, "PW6B95-D3(BJ)": -82.2, "PBE0-D3(BJ)": -79.6, "r²SCAN-D4": -86.5, "CCSD(T)": -79.1, "range": "7.4 kJ/mol, 9% of their mean size", "signs": "agree"}, "of_which_zero_point_kJ_mol": -9.4, "reaction_entropy_at_298_K_J_mol_K": -31.5, "ωB97M-V_reaction_free_energy_at_1_bar_kJ_mol": {"100 °C": -70.2, "200 °C": -67.4, "300 °C": -64.8, "400 °C": -62.4}, "paths": [{"whole_spin": "singlet", "tries": 176, "path": "The lowest found. A lower one may exist.", "stages": [{"saddle_between": "the reactants' complex and the products' complex, by descents on the potential, whose saddle is like this one", "imaginary_mode_cm-1": "785i", "enthalpy_over_the_free_reactants_at_298_K_kJ_mol": {"ωB97M-V": 150.2, "PW6B95-D3(BJ)": 141.2, "PBE0-D3(BJ)": 134.2, "r²SCAN-D4": 128.4, "CCSD(T)": 159.1, "range": "30.7 kJ/mol, 22% of their mean size", "signs": "agree"}, "of_which_zero_point_kJ_mol": 2.5, "entropy_at_298_K_J_mol_K": -153.4, "parting": ["Si–H 1.70 Å, order 0.42", "H–Cl 1.71 Å, order 0.27"], "forming": ["Si–Cl 2.52 Å, order 0.60", "H–H 0.90 Å, order 0.48"], "other_bonds_between_the_two": ["Si–H 1.82 Å, order 0.20"], "charge_on_the_first_reactants_atoms_e": 0.18, "structure_Å": "C 0.00 0.00 0.00; H -0.20 -0.76 0.77; H 0.59 0.81 0.46; H 0.60 -0.47 -0.79; N -1.26 0.52 -0.53; C -2.07 1.17 0.49; H -3.06 1.43 0.09; H -2.21 0.48 1.34; H -1.60 2.10 0.85; Si -1.64 0.65 -2.15; H -0.78 1.45 -3.39; Cl -0.65 -0.96 -3.03; Cl -3.55 0.39 -2.74; Cl -2.05 3.12 -1.92; H -1.14 2.17 -3.01"}]}], "rates": {"°C": [100, 200, 300, 400], "log10_rate_constant_cm3_per_molecule_and_s": {"ωB97M-V": [-35.3, -30.7, -27.7, -25.5], "PW6B95-D3(BJ)": [-34.0, -29.7, -26.8, -24.8], "PBE0-D3(BJ)": [-33.0, -28.9, -26.2, -24.3], "r²SCAN-D4": [-32.2, -28.3, -25.7, -23.8], "CCSD(T)": [-36.5, -31.7, -28.5, -26.2], "range": [4.3, 3.4, 2.8, 2.4]}, "ωB97M-V_log10_chance_per_collision": [-25.9, -21.3, -18.4, -16.2], "ωB97M-V_limited_at_300_°C_by": "a saddle", "ωB97M-V_tunnelling_factor_at_the_highest_saddle": [1.5, 1.3, 1.2, 1.1]}, "run_times": ["search over shapes, conformers and spins, with the learned potential OrbMol-v2, 4 runs (2 to 13 atoms): 10 to 41 s each on 4 vCPUs (AMD EPYC, Intel Xeon).", "ωB97X-D3(BJ) relaxations and vibrations, and single points in four functionals, in PySCF, 2 runs (13 atoms): 330 to 510 s each on 8 vCPUs (AMD EPYC).", "ωB97X-D3(BJ) relaxations and vibrations, and single points in four functionals, in PySCF, 2 runs (2 atoms): 8 s each on 4 vCPUs (AMD EPYC).", "search for a reaction's path, with the learned potential OrbMol-v2, 2 runs (15 atoms): 354 to 442 s each on 16 vCPUs (AMD EPYC).", "ωB97X-D3(BJ) saddle search and vibrations, and single points in four functionals, in PySCF (15 atoms): 784 s on 8 vCPUs (Intel Xeon).", "CCSD(T) in a triple-zeta basis, and MP2 in that and a quadruple-zeta one, in PySCF, 3 runs (13 to 15 atoms): 869 to 3,123 s each on 16 vCPUs (AMD EPYC, Intel Xeon).", "CCSD(T) in a triple-zeta basis, and MP2 in that and a quadruple-zeta one, in PySCF, 2 runs (2 atoms): 4 s each on 4 vCPUs (AMD EPYC)."]}